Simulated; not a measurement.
{"material": "Pnma PtGe(011) on P4₂/mnm SnO₂(101)", "family": "metals on semiconductors and insulators", "design": {"substrate": "SnO2", "film": "PtGe", "fit": 1}, "method": "One abrupt interface between two stoichiometric slabs in vacuum, at 0 K, with the film strained to the substrate. Indices are on the axes of each space group's standard setting. Each crystal was relaxed beforehand in r²SCAN+rVV10 in VASP. The learned potential PET-MAD ranked its faces and endings, and with D3 chose the arrangement, and but for magnetic metals and some other magnets set the film's thinning and inner displacements and each slab's far face, which DFT holds as they are. r²SCAN+rVV10 in our DFT code (PAW, 480 eV, dipole correction) relaxed up to 6 Å on each side of the interface, and the same atoms of each slab alone, for up to three pairs of endings. The values are those of the pair with the highest work of separation less the cost of its two cuts, which is the potential's less what the bare slabs gain in DFT. Band edges are those of the unstrained bulk crystals in HSE06, plus any spin–orbit shift from r²SCAN in VASP, lined up by the atoms' potentials in each slab's middle, and followed to the interface along any field there.", "check_against_measurements": {"summary": "The barriers were compared with published measurements on 249 pairs, whatever face was measured and with a pair's two barriers related by its measured gap, and were 0.45 eV off for electrons and 0.53 for holes (root mean square), with the largest misses on wide gaps. Their differences between two substrates under one metal beat predicting none, though for electrons only narrowly without the gaps of over 5 eV, but those between two metals on one substrate didn't: they were 0.44 eV off against 0.38, though 70% of those measured at 0.2 eV or more had the right sign. The works were compared with those of 62 pairs, mostly from liquid drops on ceramics or glass and then raised by 28% (the median by which the solid metals' calculated surface energies exceed their liquids' measured surface tensions), and were 0.76 J/m² too high on average, most of all on nitrides, SiC and diamond, and their differences were worse than predicting none (1.04 against 0.54 J/m²). The dipole is unchecked. Where two metals' barriers were calculated to differ by 0.65 eV or more, the measured difference was typically a third of that, so a ranking of metals is the calculation's, and may not hold in real contacts. The 25 electron barriers that were calculated at 0.6 eV or less, with 1.5 eV or more for holes, were 0.5 eV too low on average. About a fifth of the library was added after this comparison: most of its magnets, ordered alloys and semimetals, every crystal of over 24 atoms, and those with Pr, Nd or a noble gas. Eleven electron barriers with those metals, seven of them Cr's, were then 0.77 eV off, or 0.43 without Cr on BN, which was 2.2 eV too low. Three more were stopped unfinished.", "properties": {"electron barrier": {"bar": "missed, with an error in a change of substrate of 0.63 eV, against a bar of 0.40 and 1.31 for predicting no change", "least_change_taken_as_resolved": "0.65 eV"}, "hole barrier": {"bar": "missed, with an error in a change of substrate of 0.80 eV, against a bar of 0.40 and 1.71 for predicting no change", "least_change_taken_as_resolved": "0.8 eV"}}, "failed": {"a barrier's change between two metals on one substrate": "an error of 0.44 eV, against a bar of 0.40 and 0.38 for predicting no change", "work of separation": "an error in a change of 1.04 J/m², against a bar of 0.45 and 0.54 for predicting no change"}}, "known_limit": "Against measurements of liquid metals on crystals with a gap, this method's works of separation did worse than predicting no change. They are those of ideal, clean faces, and can be many times the measured ones, above all on diamond, SiC and nitrides.", "warnings": ["Nothing tests how far the two crystals would react in time, or whether this interface could be grown. Other faces, endings or oxygen contents can give very different values."], "caution": "Some of these results are doubtful; see the notes after them.", "substrate": {"formula": "SnO2", "space_group": "P4_2/mnm", "lattice_lengths_A": [4.752, 4.752, 3.205], "face": "(101)", "cells_in_the_ending": 1, "outer_planes_before_relaxing": "O₂, Sn₂ at 0.8 Å, O₂ at 1.6 Å, O₂ at 2.7 Å", "on_the_relaxed_bare_face": "each element's outermost atom lies at a depth of 0.0 Å for O and 0.9 Å for Sn", "hse06_gap_eV": 2.85, "r2scan_rvv10_gap_without_spin_orbit_coupling_eV": 1.75, "spin_orbit_coupling_included": true, "bare_ionisation_energy_eV": 8.7, "bare_electron_affinity_eV": 5.85}, "film": {"formula": "PtGe", "space_group": "Pnma", "lattice_lengths_A": [5.757, 3.713, 6.092], "face": "(011)", "cells_in_the_ending": 1, "outer_planes_before_relaxing": "Ge₂, Pt₂ at 0.9 Å, Pt₂ at 1.3 Å, Ge₂ at 2.1 Å", "on_the_relaxed_bare_face": "each element's outermost atom lies at a depth of 0.0 Å for Ge and 1.1 Å for Pt", "note": "The lattice lengths are the unstrained crystal's, and the bare levels the strained film's.", "bare_work_function_eV": 4.87}, "fit": "2 cells of PtGe(011) on 3 of SnO₂(101), with [100] along [10-1], in 81.7 Å² and 190 atoms; the film is strained by −0.1% and −0.4% in the plane and +0.3% along its normal", "values": {"electron_barrier_eV": -0.09, "hole_barrier_eV": 2.94, "work_of_separation_J_per_m2": 1.27, "shortest_distance_across_A": 1.82, "interface_dipole_eV": -0.89}, "standard_errors": {"electron_barrier_eV": 0.2, "hole_barrier_eV": 0.2, "interface_dipole_eV": 0.2}, "definitions": {"electron_barrier_eV": "The substrate's conduction edge less the Fermi level.", "hole_barrier_eV": "The Fermi level less the substrate's valence edge.", "work_of_separation_J_per_m2": "The energy to part the interface into two relaxed slabs, with the film still strained.", "shortest_distance_across_A": "The shortest distance between an atom of the substrate and one of the film.", "interface_dipole_eV": "How far joining raises the film's levels against the substrate's, from where a common vacuum level puts them.", "standard_errors": "Rough allowances for tied endings, a field in a slab, charge in r²SCAN's bands or a semimetal's gap on the k-mesh. They aren't statistical, and leave out the method's own error."}, "search": ["the learned potential PET-MAD, with D3's dispersion, relaxed 32 placings, and has a work of separation of 1.34 J/m² for this one", "SnO₂ ends, before relaxing and in one cell of its face, in O₂, Sn₂ at 0.8 Å, O₂ at 1.6 Å, O₂ at 2.7 Å", "PtGe ends, before relaxing and in one cell of its face, in Ge₂, Pt₂ at 0.9 Å, Pt₂ at 1.3 Å, Ge₂ at 2.1 Å"], "other_endings": [], "bonding": "shortest distance across 1.82 Å (Ge–O, the film's atom first); contacts within 1.17 times their covalent radii and 0.7 Å of both atoms' shortest: Ge–O 3.7 per nm² at 1.82–1.84 Å, Ge–Sn 1.2 per nm² at 2.66 Å, Pt–Sn 1.2 per nm² at 2.84 Å", "structure": {"cell_A": [[0.0, 5.732, 0.0], [-14.256, 0.0, 0.0], [0.0, 0.0, 44.8]], "symbols": "O O Sn Sn O O O O Sn Sn O O O O Sn Sn O O O O Sn Sn O O O O Sn Sn O O O O Sn Sn O O O O Sn Sn O O O O Sn Sn O O O O Sn Sn O O O O Sn Sn O O O O Sn Sn O O O O Sn Sn O O O O Sn Sn O O O O Sn Sn O O O O Sn Sn O O O O Sn Sn O O O O Sn Sn O O O O Sn Sn O O O O Sn Sn O O O O Sn Sn O O O O Sn Sn O O Ge Ge Pt Pt Pt Pt Ge Ge Ge Ge Pt Pt Pt Pt Ge Ge Ge Ge Pt Pt Pt Pt Ge Ge Ge Ge Pt Pt Pt Pt Ge Ge Ge Ge Pt Pt Pt Pt Ge Ge Ge Ge Pt Pt Pt Pt Ge Ge Ge Ge Pt Pt Pt Pt Ge Ge Ge Ge Pt Pt Pt Pt Ge Ge", "substrate_atoms": 126, "positions_from_the_learned_potential_A": [[-8.01, 3.85, 7.03], [-8.63, 0.99, 7.03], [-9.32, 5.09, 7.9], [-7.31, 2.23, 7.9], [-6.22, 0.51, 8.6], [-5.66, 3.38, 8.6], [-8.05, 2.03, 9.78], [-8.58, 4.89, 9.78], [-9.54, 3.22, 10.51], [-7.1, 0.36, 10.51], [-6.2, 4.43, 11.33], [-5.68, 1.57, 11.33], [-8.05, 0.23, 12.36], [-8.58, 3.1, 12.36], [-9.5, 1.44, 13.17], [-7.13, 4.3, 13.17], [-6.2, 2.64, 13.98], [-5.68, 5.51, 13.98], [-8.05, 4.17, 15.01], [-8.58, 1.31, 15.01], [-9.5, 5.38, 15.83], [-7.13, 2.51, 15.83], [-6.2, 0.85, 16.64], [-5.68, 3.71, 16.64], [-8.05, 2.38, 17.67], [-8.58, 5.25, 17.67], [-9.5, 3.58, 18.48], [-7.13, 0.72, 18.48], [-6.2, 4.79, 19.3], [-5.68, 1.92, 19.3], [-8.01, 0.63, 20.36], [-8.6, 3.5, 20.35], [-9.51, 1.83, 21.09], [-7.08, 4.7, 21.14], [-6.19, 2.97, 21.84], [-5.63, 0.11, 22.07], [-7.99, 4.49, 22.99], [-8.63, 1.64, 22.95], [-9.55, 5.67, 23.63], [-7.05, 2.67, 23.6], [-6.39, 1.15, 24.66], [-5.73, 3.88, 24.55], [-3.26, 3.85, 7.03], [-3.88, 0.99, 7.03], [-4.57, 5.09, 7.9], [-2.56, 2.23, 7.9], [-1.47, 0.51, 8.6], [-0.91, 3.38, 8.6], [-3.3, 2.03, 9.78], [-3.83, 4.89, 9.78], [-4.78, 3.22, 10.51], [-2.34, 0.36, 10.51], [-1.45, 4.43, 11.33], [-0.93, 1.57, 11.33], [-3.3, 0.23, 12.36], [-3.83, 3.1, 12.36], [-4.75, 1.44, 13.17], [-2.38, 4.3, 13.17], [-1.45, 2.64, 13.98], [-0.92, 5.51, 13.98], [-3.3, 4.17, 15.01], [-3.83, 1.31, 15.01], [-4.75, 5.38, 15.83], [-2.38, 2.51, 15.83], [-1.45, 0.85, 16.64], [-0.92, 3.71, 16.64], [-3.3, 2.38, 17.67], [-3.83, 5.25, 17.67], [-4.75, 3.58, 18.48], [-2.38, 0.72, 18.48], [-1.45, 4.79, 19.3], [-0.92, 1.92, 19.3], [-3.3, 0.57, 20.34], [-3.83, 3.41, 20.34], [-4.75, 1.72, 21.13], [-2.43, 4.65, 21.13], [-1.37, 3.03, 21.89], [-0.98, 0.17, 21.93], [-3.31, 4.45, 23.04], [-3.85, 1.64, 23.06], [-4.74, 0.01, 24.06], [-2.27, 2.73, 23.65], [-1.31, 1.31, 24.69], [-1.12, 4.18, 24.6], [-12.76, 3.85, 7.03], [-13.38, 0.99, 7.03], [-14.07, 5.09, 7.9], [-12.06, 2.23, 7.9], [-10.97, 0.51, 8.6], [-10.42, 3.38, 8.6], [-12.8, 2.03, 9.78], [-13.34, 4.89, 9.78], [-0.03, 3.22, 10.51], [-11.85, 0.36, 10.51], [-10.96, 4.43, 11.33], [-10.43, 1.57, 11.33], [-12.8, 0.23, 12.36], [-13.33, 3.1, 12.36], [0.0, 1.44, 13.17], [-11.88, 4.3, 13.17], [-10.96, 2.64, 13.98], [-10.43, 5.51, 13.98], [-12.8, 4.17, 15.01], [-13.33, 1.31, 15.01], [0.0, 5.38, 15.83], [-11.88, 2.51, 15.83], [-10.96, 0.85, 16.64], [-10.43, 3.71, 16.64], [-12.8, 2.38, 17.67], [-13.33, 5.25, 17.67], [0.0, 3.58, 18.48], [-11.88, 0.72, 18.48], [-10.96, 4.79, 19.3], [-10.43, 1.92, 19.3], [-12.8, 0.56, 20.34], [-13.31, 3.43, 20.33], [-14.22, 1.77, 21.09], [-11.89, 4.63, 21.15], [-10.92, 3.04, 22.06], [-10.43, 0.14, 21.85], [-12.77, 4.56, 23.1], [-13.31, 1.65, 22.98], [-0.07, 0.01, 23.72], [-11.79, 2.72, 23.91], [-10.83, 1.08, 24.66], [-9.92, 4.02, 24.71], [-0.47, 0.64, 37.77], [-11.16, 1.53, 37.77], [-1.91, 2.53, 36.83], [-12.6, 5.39, 36.83], [-13.25, 2.47, 36.62], [-2.55, 5.44, 36.62], [-0.45, 4.33, 35.81], [-11.14, 3.59, 35.81], [-12.91, 0.78, 34.67], [-2.21, 1.41, 34.67], [-0.14, 2.57, 33.76], [-10.83, 5.36, 33.76], [-11.41, 2.52, 33.47], [-0.71, 5.4, 33.46], [-12.86, 4.33, 32.54], [-2.19, 3.59, 32.55], [-11.0, 0.72, 31.52], [-0.3, 1.47, 31.52], [-12.47, 2.54, 30.62], [-1.79, 5.41, 30.59], [-2.39, 2.53, 30.28], [-13.06, 5.43, 30.32], [-10.96, 4.29, 29.5], [-0.3, 3.63, 29.45], [-2.05, 0.74, 28.26], [-12.76, 1.45, 28.31], [-3.49, 2.6, 27.33], [-14.14, 5.3, 27.46], [-0.55, 2.48, 27.3], [-11.28, 5.37, 27.34], [-1.84, 4.39, 26.31], [-12.65, 3.49, 26.35], [-7.6, 0.64, 37.77], [-4.04, 1.53, 37.77], [-9.04, 2.53, 36.83], [-5.47, 5.39, 36.83], [-6.12, 2.47, 36.62], [-9.68, 5.44, 36.62], [-7.58, 4.33, 35.81], [-4.01, 3.59, 35.81], [-5.78, 0.78, 34.67], [-9.33, 1.41, 34.67], [-7.27, 2.57, 33.76], [-3.7, 5.36, 33.76], [-4.28, 2.52, 33.47], [-7.84, 5.4, 33.46], [-5.74, 4.33, 32.54], [-9.32, 3.59, 32.55], [-3.87, 0.72, 31.52], [-7.42, 1.47, 31.52], [-5.33, 2.54, 30.53], [-8.88, 5.37, 30.61], [-9.46, 2.48, 30.36], [-5.89, 5.43, 30.28], [-3.83, 4.33, 29.25], [-7.38, 3.63, 29.42], [-9.15, 0.68, 28.3], [-5.53, 1.31, 28.2], [-10.65, 2.53, 27.67], [-7.12, 5.28, 27.39], [-7.63, 2.46, 27.26], [-4.01, 5.47, 26.8], [-9.29, 4.14, 26.43], [-5.56, 3.58, 26.35]], "relaxed_positions_A": [[-8.01, 3.85, 7.03], [-8.63, 0.99, 7.03], [-9.32, 5.09, 7.9], [-7.31, 2.23, 7.9], [-6.22, 0.51, 8.6], [-5.66, 3.38, 8.6], [-8.05, 2.03, 9.78], [-8.58, 4.89, 9.78], [-9.54, 3.22, 10.51], [-7.1, 0.36, 10.51], [-6.2, 4.43, 11.33], [-5.68, 1.57, 11.33], [-8.05, 0.23, 12.36], [-8.58, 3.1, 12.36], [-9.5, 1.44, 13.17], [-7.13, 4.3, 13.17], [-6.2, 2.64, 13.98], [-5.68, 5.51, 13.98], [-8.05, 4.17, 15.01], [-8.58, 1.31, 15.01], [-9.5, 5.38, 15.83], [-7.13, 2.51, 15.83], [-6.2, 0.85, 16.64], [-5.68, 3.71, 16.64], [-8.05, 2.38, 17.67], [-8.58, 5.25, 17.67], [-9.5, 3.58, 18.48], [-7.13, 0.72, 18.48], [-6.2, 4.79, 19.3], [-5.68, 1.92, 19.3], [-8.03, 0.62, 20.33], [-8.58, 3.5, 20.33], [-9.51, 1.84, 21.09], [-7.09, 4.7, 21.14], [-6.2, 2.97, 21.84], [-5.64, 0.12, 22.02], [-7.99, 4.5, 22.99], [-8.62, 1.65, 22.92], [-9.55, 5.71, 23.61], [-7.06, 2.69, 23.63], [-6.39, 1.12, 24.61], [-5.7, 3.86, 24.53], [-3.26, 3.85, 7.03], [-3.88, 0.99, 7.03], [-4.57, 5.09, 7.9], [-2.56, 2.23, 7.9], [-1.47, 0.51, 8.6], [-0.91, 3.38, 8.6], [-3.3, 2.03, 9.78], [-3.83, 4.89, 9.78], [-4.78, 3.22, 10.51], [-2.34, 0.36, 10.51], [-1.45, 4.43, 11.33], [-0.93, 1.57, 11.33], [-3.3, 0.23, 12.36], [-3.83, 3.1, 12.36], [-4.75, 1.44, 13.17], [-2.38, 4.3, 13.17], [-1.45, 2.64, 13.98], [-0.92, 5.51, 13.98], [-3.3, 4.17, 15.01], [-3.83, 1.31, 15.01], [-4.75, 5.38, 15.83], [-2.38, 2.51, 15.83], [-1.45, 0.85, 16.64], [-0.92, 3.71, 16.64], [-3.3, 2.38, 17.67], [-3.83, 5.25, 17.67], [-4.75, 3.58, 18.48], [-2.38, 0.72, 18.48], [-1.45, 4.79, 19.3], [-0.92, 1.92, 19.3], [-3.29, 0.59, 20.33], [-3.83, 3.43, 20.33], [-4.75, 1.74, 21.14], [-2.41, 4.67, 21.16], [-1.41, 3.02, 21.89], [-0.95, 0.15, 22.0], [-3.38, 4.44, 22.99], [-3.85, 1.64, 23.03], [-4.75, 0.01, 24.03], [-2.31, 2.75, 23.66], [-1.31, 1.4, 24.72], [-1.21, 4.24, 24.56], [-12.76, 3.85, 7.03], [-13.38, 0.99, 7.03], [-14.07, 5.09, 7.9], [-12.06, 2.23, 7.9], [-10.97, 0.51, 8.6], [-10.42, 3.38, 8.6], [-12.8, 2.03, 9.78], [-13.34, 4.89, 9.78], [-0.03, 3.22, 10.51], [-11.85, 0.36, 10.51], [-10.96, 4.43, 11.33], [-10.43, 1.57, 11.33], [-12.8, 0.23, 12.36], [-13.33, 3.1, 12.36], [0.0, 1.44, 13.17], [-11.88, 4.3, 13.17], [-10.96, 2.64, 13.98], [-10.43, 5.51, 13.98], [-12.8, 4.17, 15.01], [-13.33, 1.31, 15.01], [0.0, 5.38, 15.83], [-11.88, 2.51, 15.83], [-10.96, 0.85, 16.64], [-10.43, 3.71, 16.64], [-12.8, 2.38, 17.67], [-13.33, 5.25, 17.67], [0.0, 3.58, 18.48], [-11.88, 0.72, 18.48], [-10.96, 4.79, 19.3], [-10.43, 1.92, 19.3], [-12.81, 0.57, 20.32], [-13.32, 3.42, 20.33], [-14.24, 1.76, 21.13], [-11.92, 4.64, 21.16], [-10.91, 3.04, 22.03], [-10.43, 0.14, 21.82], [-12.76, 4.58, 23.08], [-13.28, 1.68, 22.98], [-0.0, 0.07, 23.86], [-11.8, 2.76, 23.9], [-10.84, 1.11, 24.6], [-9.95, 4.05, 24.65], [-0.44, 0.74, 37.69], [-11.13, 1.63, 37.7], [-1.88, 2.62, 36.76], [-12.57, 5.48, 36.75], [-13.21, 2.56, 36.54], [-2.52, 5.54, 36.54], [-0.41, 4.42, 35.73], [-11.11, 3.69, 35.73], [-12.87, 0.88, 34.59], [-2.17, 1.5, 34.59], [-0.11, 2.67, 33.68], [-10.8, 5.45, 33.69], [-11.37, 2.62, 33.4], [-0.67, 5.5, 33.38], [-12.83, 4.43, 32.47], [-2.15, 3.69, 32.48], [-10.97, 0.82, 31.45], [-0.26, 1.56, 31.44], [-12.44, 2.61, 30.54], [-1.76, 5.52, 30.49], [-2.35, 2.64, 30.23], [-13.06, 5.5, 30.22], [-10.95, 4.39, 29.45], [-0.28, 3.73, 29.36], [-2.03, 0.81, 28.16], [-12.76, 1.51, 28.25], [-3.48, 2.66, 27.27], [-14.11, 5.42, 27.22], [-0.56, 2.58, 27.21], [-11.26, 5.44, 27.27], [-1.89, 4.48, 26.25], [-12.65, 3.56, 26.29], [-7.56, 0.74, 37.69], [-4.0, 1.63, 37.7], [-9.0, 2.62, 36.76], [-5.44, 5.48, 36.75], [-6.09, 2.56, 36.54], [-9.65, 5.54, 36.54], [-7.54, 4.42, 35.73], [-3.98, 3.69, 35.73], [-5.74, 0.88, 34.59], [-9.3, 1.5, 34.59], [-7.23, 2.67, 33.68], [-3.67, 5.45, 33.69], [-4.25, 2.62, 33.4], [-7.8, 5.5, 33.38], [-5.7, 4.43, 32.47], [-9.28, 3.69, 32.48], [-3.84, 0.82, 31.45], [-7.39, 1.56, 31.44], [-5.29, 2.6, 30.44], [-8.84, 5.49, 30.5], [-9.44, 2.59, 30.27], [-5.88, 5.51, 30.21], [-3.82, 4.41, 29.21], [-7.37, 3.73, 29.36], [-9.14, 0.76, 28.2], [-5.54, 1.41, 28.11], [-10.65, 2.6, 27.61], [-7.14, 5.4, 27.24], [-7.66, 2.57, 27.19], [-4.04, 5.53, 26.77], [-9.3, 4.21, 26.36], [-5.57, 3.65, 26.34]], "largest_force_eV_per_A": 0.138}, "notes_on_the_results": {"warnings": ["The Fermi level has reached r²SCAN's own conduction band, whose carriers hold it back, so the barriers are less sure. The edges are read just behind the relaxed atoms.", "A negative barrier's size isn't reliable, since the edges were corrected after the charge had settled, and the k-mesh misses the band's extremum. It means that there is little or no barrier, and that the other is about the gap."]}, "run_times": ["structure search with the learned potential PET-MAD and D3 (190 atoms): 774 s on 16 vCPUs (AMD EPYC).", "r²SCAN+rVV10 potentials and edges of a bulk crystal in our DFT code (6 atoms): 6 s on 16 vCPUs (Intel Xeon).", "HSE06 band edges of a bulk crystal in our DFT code (6 atoms): 5 s on 16 vCPUs (AMD EPYC).", "r²SCAN+rVV10 relaxation of a slab in our DFT code, 3 runs (64 to 190 atoms): 176 to 1,792 s each on 16 vCPUs (AMD EPYC).", "r²SCAN+rVV10 single point of a slab in our DFT code, 3 runs (64 to 190 atoms): 52 to 490 s each on 16 vCPUs (AMD EPYC)."]}